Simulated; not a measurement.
{"formula": "Fr2TaAt6", "space_group": "I4/mmm", "property": "magnetic ordering temperature, exchange couplings and magnons", "method": {"name": "r²SCAN+rVV10 fit to collinear orders' energies, with a classical Monte Carlo", "program": "The DFT code and UppASD 6.0.2", "known_error": "On insulators in our tests, it came within a quarter of the measured ordering temperature for 8 of 17, and was mostly too high."}, "notes": ["These values belong to the calculated collinear order, which may well not be the real one, and another order would have others.", "The couplings are from the energies of collinear orders, with the relaxed crystal held. 9 runs were made, in cells of up to 36 atoms. The k-meshes have 12 to 36 points.", "The model leaves out anisotropy, which can hold a collinear order against a small gain.", "The Curie–Weiss temperature is much rougher than an ordering temperature, and can have the wrong sign where couplings compete.", "A coupling's neighbours are the number of such pairs that an atom of its first site has, on average.", "With the same couplings, quantum spins S would have mean-field and Curie–Weiss temperatures (S + 1)/S times as large as these classical ones.", "The values leave out spin–orbit coupling.", "The remaining notes are on the crystal's structure and ground state.", "Nearly all the compounds of At and Fr from which the hull is built are copies of like elements' compounds, so a missing competing phase is likelier than usual.", "Spin–orbit coupling, left out unless a result names it, is strong in At. In our r²SCAN tests it raised four astatides' formation energies by 0.2 eV per At atom, lowered KAtF₄'s by as much, and narrowed the astatides' gaps by up to 0.9 eV.", "The ground state's band edges weren't searched for again with spin–orbit coupling, so its gap with that may be too wide. The ground state's two gaps alone don't show whether spin–orbit coupling has inverted the bands.", "The magnetic orders were compared without spin–orbit coupling, which is strong on Ta, and can change which is lowest.", "r²SCAN+rVV10 can choose the wrong magnetic order, or give one to a crystal that really has none."], "caution": "Some of these results are doubtful; see the notes after them.", "values": {"neel_temperature_K": null, "mean_field_temperature_K": null, "curie_weiss_temperature_K": -27, "model_keeps_the_order": false, "magnon_bandwidth_meV": null, "mean_spins_with_what_they_induce_μB": {"Ta": 1.0}, "chief_couplings": [{"pair": "Ta–Ta", "distance_Å": 8.3, "neighbours": 8, "spins": "opposed", "J_meV": 0.02}, {"pair": "Ta–Ta", "distance_Å": 8.53, "neighbours": 4, "spins": "parallel", "J_meV": -1.82}]}, "structure": {"cell": {"a": 8.529, "c": 11.408}, "sites": [["Fr", "4d", 0, 0.5, 0.25], ["Ta", "2a", 0, 0, 0], ["At", "4e", 0, 0, 0.2513], ["At", "8h", 0.2418, 0.2418, 0]], "relaxed_in": "r²SCAN+rVV10", "starting_structure": "a guess, made by putting other elements into another crystal's structure, with its cell estimated from like compounds, by learned potentials and a fit to DFT's volumes"}, "ground_state": {"method": "r²SCAN+rVV10", "program": "dft", "energy_above_hull_meV_per_atom": 0, "magnetic_order": "antiferromagnetic", "kind_of_order_is_decided_in_this_method": false}, "notes_on_the_results": {"notes": ["They are fitted to E = −Σ J e·e over pairs of unit vectors, so a positive J favours parallel spins. There are 2 couplings, out to 8.5 Å, which take in those of longer bonds. The fit misses the energies by 0.04 meV per spin, where those energies span 7.4 meV per spin. One of the orders lies 7.4 meV per spin below the calculated order.", "All of one atom's couplings add up to: Ta −7.44 meV. In such a sum each counts as positive where it favours this order. In the model, parallel spins lie 0.17 meV per spin below this order, with the structure held.", "Cooled in UppASD, the model ends in a spiral or canted state, 7.4 meV per spin below this order. In that state the Ta–Ta pairs at 8.30 Å that are opposed in this order have a mean cosine of 0.00, and the Ta–Ta pairs at 8.53 Å that are parallel in this order have a mean cosine of −1.00.", "In a classical Monte Carlo (UppASD) the cooled state orders at 12 K, against 28 K in mean field. Since that state isn't the collinear order that was calculated, neither of its temperatures is given as a value. In one direction its order has next to no stiffness, since its layers or chains are hardly coupled or since couplings cancel, and a lone layer or chain of such spins never quite orders. So the Monte Carlo's figure is only an estimate: the temperature at which the order spreads across the finite sample that was simulated, or across one of its layers. Whether and where the real crystal orders would depend on its anisotropy and on quantum fluctuations, which are left out.", "The remaining notes are on the crystal's structure and ground state.", "The crystal's relaxation began in space group Fm-3m with 9 atoms in the primitive cell, and didn't keep that symmetry.", "The magnetic order is undecided, since the lowest states are too close to rank with confidence.", "Calculated moments can open a gap as narrow as this crystal's in one that is really a metal, as r²SCAN's do in TaSe₂, though a real gap may also be wider."]}, "run_times": {"this_property": ["r²SCAN+rVV10 single point, 9 runs (spin-polarised): from 56 s (18 atoms, 36 k-points) to 4.9 min (36 atoms, 3×3×3 k-mesh) on 16 vCPUs (Intel Xeon), summing to 30 min.", "UppASD, classical Heisenberg Monte Carlo temperature scan with the model's ground state (2 spins and 12 couplings per cell, supercells of some thousands of spins): 72 s on 16 vCPUs (Intel Xeon).", "Together these used 8.4 vCPU-hours."]}}